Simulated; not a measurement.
{"series": "Pairs of an interstitial C with a defect between the sites in diamond, at the charge 0", "what_changes": "the partner", "about": "These values are gathered from the members' own records, and the series may have further members that aren't given here. A pair of members is compared in the methods that have both. The methods disagree on it if two put it in opposite orders, each by more than any stated margin, and it's otherwise too close to tell if one is within that margin. Signs are counted likewise. A percentage is null where the mean size is within the margin. Agreement between methods doesn't show that they're right.", "quantities": [{"quantity": "the relaxation volume, in Å³", "methods_and_checks": ["Plane-wave PAW DFT, from supercells' stresses, with each method on its own lattice. Against measurements, and as a share of their mean size, HSE06 missed the volumes of 12 dopants in Si, Ge, GaAs and diamond by 20% on average, the pressure shifts of 16 levels in Si, Ge, GaAs and InP by 19%, and the traceless dipoles of 6 defects in Si and diamond by 26%, with every clear sign right. Most of those levels' shifts are largely the band's own. No other host was checked, and so no oxide or nitride."], "members": [{"member": "an interstitial C", "HSE06": 18.9, "DD-r²SCAN": 19.1, "r²SCAN": 19.6}, {"member": "an interstitial H", "HSE06": 12.5, "DD-r²SCAN": 12.7, "r²SCAN": 13.0}], "agreement": {"margin": 0.7, "all methods": {"on_each_member's_sign": {"agree": 2, "disagree": 0}, "on_each_pair's_order": {"agree": 1, "disagree": 0}}, "DD-r²SCAN against HSE06": {"on_each_member's_sign": {"agree": 2, "disagree": 0}, "on_each_pair's_order": {"agree": 1, "disagree": 0}, "mean_difference": 0.2, "mean_absolute_difference_as_percent_of_the_mean_size": 1.3, "mean_absolute_difference_in_changes_between_members_as_percent_of_their_mean_size": 0.0}, "r²SCAN against HSE06": {"on_each_member's_sign": {"agree": 2, "disagree": 0}, "on_each_pair's_order": {"agree": 1, "disagree": 0}, "mean_difference": 0.6, "mean_absolute_difference_as_percent_of_the_mean_size": 3.8, "mean_absolute_difference_in_changes_between_members_as_percent_of_their_mean_size": 3.1}}}]}